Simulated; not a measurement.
{"formula": "LaSbSe", "space_group": "P4/nmm", "property": "orbital make-up of the electronic states", "method": {"name": "r²SCAN+rVV10, with Löwdin's projections of the states", "program": "our DFT code", "known_error": "In our tests on 61 crystals, our DFT code and VASP agreed within 0.05 eV on a centre and 1 point on a share nine times in ten, but another choice of orbitals often changes a share by 10 to 60% of itself, and typically moves a centre by 0.1 eV, or by 0.3 for an early metal's d and 0.7 for a metal's p."}, "notes": ["Our DFT code projects the states on free atoms' orbitals, made orthogonal by Löwdin's method, and our own script averages over energy, so counts and shares are approximate.", "A shell's centre is the mean energy of the middle 80% of its filled states, over all its element's atoms, and its marks are the means around their 10% and 90% points. Its count includes its share of the bonds, so a formally empty shell has one too.", "Energies are from the Fermi level, and states are counted down to −12 eV, or −17 for La 5d, Sb 5s, Sb 5p and Se 4p. A shell may have gaps between its marks, so its centre is a mean and needn't be a level. Weight in a distant band can pull a mark far out, and the centre too.", "Densities of states are of both spins, and are converged to about 5%, except beside narrow peaks and in dips. Those at the Fermi level are averaged over about 0.1 eV, so beside a steep edge they take in its tail.", "The rest of the states lies in shells that aren't named, such as most elements' outer s, or in no orbital, as between the atoms. Most metals' empty p shells aren't projected on, so their neighbours' counts and shares take in part of that weight.", "The d shell of La is wide enough to take in part of the neighbours' states, so its weight in the filled states and at the Fermi level can be too high.", "The f shell of La is empty in the free atom, so its count is mixed in from other states, and its weight in the filled states and at the Fermi level depends much on the projection.", "These states are calculated without spin–orbit coupling, which would split Sb 5p and Se 4p."], "caution": "Some of these results are doubtful; see the notes after them.", "values": {"filled_shells": {"La 5d": {"electrons_per_atom": 1.9, "centre_eV": null, "lower_mark_eV": null, "upper_mark_eV": -0.9}, "La 4f": {"electrons_per_atom": 0.2, "centre_eV": -1.74, "lower_mark_eV": -3.3, "upper_mark_eV": -0.6}, "Sb 5s": {"electrons_per_atom": 1.6, "centre_eV": -9.04, "lower_mark_eV": -11.3, "upper_mark_eV": -4.2}, "Sb 5p": {"electrons_per_atom": 3.3, "centre_eV": null, "lower_mark_eV": null, "upper_mark_eV": -0.7}, "Se 4p": {"electrons_per_atom": 4.6, "centre_eV": -2.69, "lower_mark_eV": -3.9, "upper_mark_eV": -1.4}}, "states_at_the_fermi_level_per_eV_per_atom": 0.085, "mean_states_per_eV_per_atom_in_ranges_from_the_fermi_level": {"−1.5 to 0 eV": 0.48, "−0.3 to 0 eV": 0.12, "0 to 0.3 eV": 0.038, "0 to 1.5 eV": 0.15}, "shares_at_the_fermi_level_percent": {"Sb 5p": 66, "Sb 5s": 11, "La 5d": 10, "La 4f": 5, "Se 4p": 4, "the rest": 4}, "states_at_the_fermi_level_per_eV_per_atom_of_its_element": {"La 5d": 0.026, "La 4f": 0.013, "Sb 5s": 0.027, "Sb 5p": 0.17, "Se 4p": 0.01}}, "structure": {"origin_choice": 2, "cell": {"a": 4.251, "c": 9.255}, "sites": [["La", "2c", 0.25, 0.25, 0.2973], ["Sb", "2a", 0.75, 0.25, 0], ["Se", "2c", 0.25, 0.25, 0.6293]], "relaxed_in": "r²SCAN+rVV10", "starting_structure": "a guess, made by putting other elements into another crystal's structure, and relaxing or resizing it with learned potentials"}, "ground_state": {"method": "r²SCAN+rVV10", "program": "our DFT code", "energy_above_hull_meV_per_atom": 0, "magnetic_order": "none"}, "notes_on_the_results": {"notes": ["Part of La 5d lies far down, among the s bands, which pull its lower mark down to −10.0 eV, and can pull its centre too, which comes out at −3.11 eV, so neither is given as a value.", "Part of Sb 5p lies far down, among the s bands, which pull its lower mark down to −6.9 eV, and can pull its centre too, which comes out at −2.62 eV, so neither is given as a value.", "Averaged over about 0.1 eV, the curve that gives the ranges' means has 0.031 at its own Fermi level, so the figures at the Fermi level depend much on how the states are smeared and sampled.", "Within 1.5 eV of the Fermi level the density of states, per eV and atom and averaged over about 0.1 eV, is highest (0.78) at the lower end of that range. Within 1.5 eV of the Fermi level it is lowest (0.027) at +0.05 eV."]}, "run_times": {"this_property": ["Our DFT code, r²SCAN+rVV10 single point with density of states (6 atoms, 196 k-points, 1,792-point k-mesh for the density of states): 14 s on 16 vCPUs (AMD EPYC)."]}}